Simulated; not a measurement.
{"material": "Pm-3m Ca₃BiN(110) on P-42₁m AgYTe₂(100)", "family": "junctions of semiconductors and insulators", "design": {"substrate": "AgYTe2", "film": "Ca3BiN", "fit": 1}, "method": "One abrupt interface between two stoichiometric slabs in vacuum, at 0 K, with the film strained to the substrate. Indices are on the axes of each space group's standard setting. Each crystal was relaxed beforehand in r²SCAN+rVV10 in VASP. The learned potential PET-MAD ranked its faces and endings, and with D3 chose the arrangement, and but for magnetic metals and some other magnets set the film's thinning and inner displacements and each slab's far face, which DFT holds as they are. r²SCAN+rVV10 in our DFT code (PAW, 480 eV, dipole correction) relaxed up to 6 Å on each side of the interface, and the same atoms of each slab alone, for up to three pairs of endings. The values are those of the pair with the highest work of separation less the cost of its two cuts, which is the potential's less what the bare slabs gain in DFT. Band edges are those of the unstrained bulk crystals in HSE06, plus any spin–orbit shift, lined up by the atoms' potentials in each slab's middle, and followed to the interface along any field there. The spin–orbit shifts of Ca₃BiN are HSE06's own, on that build. They're how far the whole zone's edges move, against the mean potential, when the coupling is turned on. The spin–orbit shifts of AgYTe₂ are from r²SCAN in VASP.", "check_against_measurements": {"summary": "The valence offsets were compared with published measurements on 103 pairs, whatever face was measured, and the conduction offsets on 40, many of them derived from measured gaps. They were 0.91 and 0.93 eV off (root mean square). Half of the valence offsets were within 0.38 eV, but 19 missed by over 1 eV, and the worst by 3.9 eV. Sorted afterwards, those with a face that is said to be made neutral by a partly filled plane, or with a warning of a field, did no better than predicting no change, and those with a gap of over 6 eV were about 1.2 eV off. The work and the dipole are unchecked. About a fifth of the library was added after this comparison: most of its magnets, ordered alloys and semimetals, every crystal of over 24 atoms, and those with Pr, Nd or a noble gas.", "properties": {"valence offset": {"bar": "missed, with a mean error in a change of 0.92 eV, against a bar of 0.35 and 1.76 for predicting no change", "least_change_taken_as_resolved": "0.95 eV"}, "conduction offset": {"bar": "missed, with a mean error in a change of 0.70 eV, against a bar of 0.35 and 1.42 for predicting no change", "least_change_taken_as_resolved": "0.95 eV"}}}, "warnings": ["Nothing tests how far the two crystals would react in time, or whether this interface could be grown. Other faces, endings or oxygen contents can give very different values."], "caution": "Some of these results are doubtful; see the notes after them.", "substrate": {"formula": "AgYTe2", "space_group": "P-42_1m", "lattice_lengths_A": [7.124, 7.124, 4.634], "face": "(100)", "cells_in_the_ending": 1, "outer_planes_before_relaxing": "Te, AgY at 1.4 Å, Te at 2.9 Å", "on_the_relaxed_bare_face": "each element's outermost atom lies at a depth of 0.0 Å for Te, 1.6 Å for Y and 2.1 Å for Ag", "hse06_gap_eV": 1.42, "r2scan_rvv10_gap_without_spin_orbit_coupling_eV": 1.08, "spin_orbit_coupling_included": true, "bare_ionisation_energy_eV": 5.85, "bare_electron_affinity_eV": 4.43}, "film": {"formula": "Ca3BiN", "space_group": "Pm-3m", "lattice_lengths_A": [4.877, 4.877, 4.877], "face": "(110)", "cells_in_the_ending": 1, "outer_planes_before_relaxing": "Ca, CaBiN at 1.7 Å (the cut goes through a plane of Ca₂, and leaves it partly filled, with Ca)", "on_the_relaxed_bare_face": "each element's outermost atom lies at a depth of 0.0 Å for Ca, 1.3 Å for N and 1.4 Å for Bi", "note": "The lattice lengths are the unstrained crystal's, and the bare levels the strained film's.", "hse06_gap_eV": 0.6, "r2scan_rvv10_gap_without_spin_orbit_coupling_eV": 0.7, "spin_orbit_coupling_included": true, "bare_ionisation_energy_eV": 1.71, "bare_electron_affinity_eV": 1.1}, "fit": "1 cell of Ca₃BiN(110) on 1 of AgYTe₂(100), with [001] along [001], in 33.0 Å² and 63 atoms; the film is strained by +3.3% and −5.0% in the plane and +0.7% along its normal", "values": {"valence_offset_eV": null, "conduction_offset_eV": null, "work_of_separation_J_per_m2": 0.69, "shortest_distance_across_A": 3.28, "interface_dipole_eV": null, "alignment": null}, "standard_errors": {"valence_offset_eV": null, "conduction_offset_eV": null, "interface_dipole_eV": null}, "definitions": {"valence_offset_eV": "The film's valence edge less the substrate's.", "conduction_offset_eV": "The film's conduction edge less the substrate's.", "work_of_separation_J_per_m2": "The energy to part the interface into two relaxed slabs, with the film still strained.", "shortest_distance_across_A": "The shortest distance between an atom of the substrate and one of the film.", "interface_dipole_eV": "How far joining raises the film's levels against the substrate's, from where a common vacuum level puts them.", "standard_errors": "Rough allowances for tied endings, a field in a slab, charge in r²SCAN's bands or a semimetal's gap on the k-mesh. They aren't statistical, and leave out the method's own error."}, "search": ["the learned potential PET-MAD, with D3's dispersion, relaxed 32 placings, and has a work of separation of 0.82 J/m² for this one", "AgYTe₂ ends, before relaxing and in one cell of its face, in Te, AgY at 1.4 Å, Te at 2.9 Å", "Ca₃BiN ends, before relaxing and in one cell of its face, in Ca, CaBiN at 1.7 Å (the cut goes through a plane of Ca₂, and leaves it partly filled, with Ca)"], "other_endings": [], "bonding": "shortest distance across 3.28 Å (Ca–Te, the film's atom first); contacts within 1.17 times their covalent radii and 0.7 Å of both atoms' shortest: Ca–Te 9.1 per nm² at 3.28–3.36 Å", "structure": {"cell_A": [[4.634, 0.0, 0.0], [0.0, 7.124, 0.0], [0.0, 0.0, 64.0]], "symbols": "Te Ag Y Te Te Ag Y Te Te Ag Y Te Te Ag Y Te Te Ag Y Te Te Ag Y Te Te Ag Y Te Ca Ca Bi N Ca Ca Ca Bi N Ca Ca Ca Bi N Ca Ca Ca Bi N Ca Ca Ca Bi N Ca Ca Ca Bi N Ca Ca Ca Bi N Ca", "substrate_atoms": 28, "positions_from_the_learned_potential_A": [[3.52, 2.34, 6.89], [3.8, 0.66, 9.01], [1.19, 3.38, 8.49], [3.51, 5.1, 9.83], [1.3, 1.52, 10.79], [4.59, 3.66, 12.15], [3.66, 7.07, 12.14], [1.32, 5.68, 13.57], [3.31, 2.12, 14.25], [0.0, 0.0, 15.69], [0.94, 3.56, 15.69], [3.31, 5.0, 17.13], [1.32, 1.44, 17.81], [0.0, 3.56, 19.26], [3.7, 0.0, 19.26], [1.32, 5.68, 20.7], [3.31, 2.12, 21.38], [0.0, 0.0, 22.82], [0.94, 3.56, 22.82], [3.31, 5.0, 24.26], [1.32, 1.44, 24.94], [4.62, 3.49, 26.35], [3.67, 0.04, 26.27], [1.33, 5.59, 27.72], [3.46, 2.02, 28.72], [3.92, 6.5, 29.47], [1.13, 3.67, 29.91], [3.46, 4.84, 31.59], [1.15, 6.43, 57.11], [3.47, 4.19, 55.88], [3.47, 0.85, 55.69], [1.15, 4.66, 55.79], [1.15, 2.58, 54.13], [1.15, 6.15, 53.93], [3.47, 0.9, 52.29], [3.47, 4.37, 52.3], [1.15, 0.87, 52.26], [1.15, 6.21, 50.57], [1.15, 2.65, 50.57], [3.47, 4.43, 48.84], [3.47, 0.87, 48.84], [1.15, 4.43, 48.84], [1.15, 2.65, 47.1], [1.15, 6.21, 47.1], [3.47, 0.87, 45.36], [3.47, 4.43, 45.36], [1.15, 0.87, 45.36], [1.15, 6.21, 43.63], [1.15, 2.65, 43.63], [3.47, 4.43, 41.89], [3.47, 0.87, 41.89], [1.15, 4.43, 41.89], [1.15, 2.65, 40.15], [1.15, 6.21, 40.15], [3.47, 0.89, 38.4], [3.47, 4.38, 38.47], [1.15, 0.87, 38.53], [1.16, 6.15, 36.78], [1.15, 2.61, 36.55], [3.47, 4.16, 34.8], [3.47, 0.82, 35.06], [1.15, 4.61, 35.02], [1.15, 6.31, 33.54]], "relaxed_positions_A": [[3.52, 2.34, 6.89], [3.8, 0.66, 9.01], [1.19, 3.38, 8.49], [3.51, 5.1, 9.83], [1.3, 1.52, 10.79], [4.59, 3.66, 12.15], [3.66, 7.07, 12.14], [1.32, 5.68, 13.57], [3.31, 2.12, 14.25], [0.0, 0.0, 15.69], [0.94, 3.56, 15.69], [3.31, 5.0, 17.13], [1.32, 1.44, 17.81], [0.0, 3.56, 19.26], [3.7, 0.0, 19.26], [1.32, 5.68, 20.7], [3.31, 2.12, 21.38], [0.0, 0.0, 22.82], [0.94, 3.56, 22.82], [3.31, 5.0, 24.26], [1.32, 1.44, 24.94], [4.56, 3.46, 26.37], [3.66, 0.03, 26.33], [1.31, 5.54, 27.75], [3.46, 1.99, 28.73], [3.81, 6.42, 29.43], [1.13, 3.64, 29.97], [3.46, 4.83, 31.62], [1.16, 6.44, 57.11], [3.48, 4.2, 55.88], [3.48, 0.86, 55.7], [1.16, 4.67, 55.79], [1.16, 2.59, 54.13], [1.16, 6.16, 53.93], [3.48, 0.9, 52.29], [3.48, 4.38, 52.3], [1.16, 0.88, 52.26], [1.16, 6.22, 50.58], [1.16, 2.66, 50.58], [3.48, 4.44, 48.84], [3.48, 0.88, 48.84], [1.16, 4.44, 48.84], [1.16, 2.66, 47.11], [1.16, 6.22, 47.11], [3.48, 0.88, 45.37], [3.48, 4.44, 45.37], [1.16, 0.88, 45.37], [1.16, 6.22, 43.63], [1.16, 2.66, 43.63], [3.48, 4.44, 41.9], [3.48, 0.88, 41.9], [1.16, 4.44, 41.9], [1.16, 2.66, 40.16], [1.16, 6.22, 40.16], [3.48, 0.9, 38.4], [3.48, 4.4, 38.45], [1.16, 0.88, 38.47], [1.16, 6.16, 36.77], [1.16, 2.61, 36.56], [3.48, 4.19, 34.83], [3.48, 0.84, 35.01], [1.16, 4.62, 35.04], [1.16, 6.3, 33.53]], "largest_force_eV_per_A": 0.021}, "notes_on_the_results": {"warnings": ["Ca₃BiN's bare levels, and so the dipole, are those of its partly filled plane, and may be far from a real surface's. So may the line-up, where the crystals hardly bond.", "The comparison with measurements had no search of the whole zone, and took every spin–orbit shift from r²SCAN, so it doesn't test how the edges of Ca₃BiN are found here."], "why_null": "Values of valence_offset_eV, conduction_offset_eV, interface_dipole_eV and alignment that aren't known to be sound are left out."}, "run_times": ["structure search with the learned potential PET-MAD and D3 (63 atoms): 186 s on 16 vCPUs (AMD EPYC).", "r²SCAN+rVV10 potentials and edges of a bulk crystal in our DFT code, 2 runs (5 to 8 atoms): 5 to 6 s each on 16 vCPUs (AMD EPYC).", "HSE06 band edges of a bulk crystal in our DFT code, 2 runs (5 to 8 atoms): 7 to 19 s each on 16 vCPUs (AMD EPYC).", "r²SCAN+rVV10 relaxation of a slab in our DFT code, 3 runs (28 to 63 atoms): 37 to 262 s each on 16 vCPUs (AMD EPYC, Intel Xeon).", "r²SCAN+rVV10 single point of a slab in our DFT code, 3 runs (28 to 63 atoms): 37 to 278 s each on 16 vCPUs (Intel Xeon).", "HSE06 band edges of AgYTe₂, at listed points and over the zone, in our DFT code (8 atoms): 19 s on 16 vCPUs (AMD EPYC).", "HSE06 band edges of Ca₃BiN, at listed points and over the zone, in our DFT code (5 atoms): 8 s on 16 vCPUs (AMD EPYC).", "HSE06 band edges of Ca₃BiN over the zone, without and with spin–orbit coupling, each started from r²SCAN, in our DFT code (5 atoms): 58 s on 16 vCPUs (Intel Xeon)."]}